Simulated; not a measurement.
{"material": "amorphous As₂₇Ga₁₀Ge₆S₃₂.₅Se₂₄.₅", "family": "chalcogenide glasses", "design": {"Ge": 6, "As": 27, "Sb": 0, "Si": 0, "Ga": 10, "chalcogens": {"S": 57, "Se": 43}}, "nominal_atomic_percent": {"As": 27, "Ga": 10, "Ge": 6, "S": 32.49, "Se": 24.51}, "method": "One small cell of this glass, which a learned potential quenched from the melt. r²SCAN-D3 in the DFT code relaxed the atoms without spin, in a cell whose volume the potential had set, and HSE06 was run on the result. A gap lies between a cell's highest filled and lowest empty levels at Γ. The gap without tail states leaves about four orbitals per hundred atoms out of each band. The formation energy is from the elements' crystals, with no correction. The quench is many orders of magnitude faster than any real melt's, and the glass has no hydrogen or pores, so a deposited film may be denser or lighter. This composition may crystallise or unmix when it is really melted. In tests r²SCAN-D3 lowered the potential's resting cells by 20 to 75 meV/atom, so the potential's structures are approximate.", "check_against_measurements": "None of these values has been checked against measurements.", "atoms_in_the_cell": {"As": 22, "Ga": 8, "Ge": 5, "S": 27, "Se": 20}, "shows_crystalline_order": false, "formation_energy_ev_per_atom": -0.235, "r2scan_gap_ev": 1.379, "r2scan_gap_without_tail_states_ev": 1.857, "hse06_gap_ev": 1.915, "hse06_gap_without_tail_states_ev": 2.429, "relaxation": {"converged": true, "steps": 10, "energy_change_ev": -1.353, "largest_force_left_ev_per_angstrom": 0.04}, "structure_from_the_learned_potential": {"cubic_cell_side_angstrom": 13.084, "positions_angstrom": {"As": [[8.432, 11.619, 11.583], [7.151, 8.62, 2.356], [11.099, 9.614, 9.912], [1.51, 6.316, 6.878], [6.861, 0.442, 10.995], [2.695, 3.38, 8.895], [3.54, 1.493, 11.435], [10.01, 11.876, 9.657], [10.896, 1.761, 7.592], [11.042, 5.162, 2.344], [11.257, 12.607, 1.208], [7.026, 2.274, 5.06], [8.311, 4.122, 8.004], [12.406, 11.633, 12.227], [9.352, 6.396, 10.249], [6.276, 5.133, 2.791], [0.925, 4.084, 12.061], [10.372, 5.27, 12.297], [10.798, 6.609, 8.141], [9.367, 8.572, 11.449], [4.353, 12.058, 2.403], [1.358, 3.792, 2.714]], "Ga": [[12.982, 7.268, 3.825], [2.535, 10.798, 11.795], [3.874, 7.861, 8.249], [10.229, 9.994, 3.841], [0.938, 10.632, 4.064], [11.513, 12.915, 5.141], [12.37, 3.601, 5.581], [9.69, 2.183, 11.899]], "Ge": [[4.609, 2.239, 2.136], [3.82, 0.067, 9.427], [3.306, 8.729, 1.597], [4.49, 9.953, 5.126], [2.536, 7.325, 11.629]], "S": [[10.395, 8.832, 7.933], [2.86, 11.16, 9.539], [1.417, 2.237, 10.725], [6.02, 12.849, 9.015], [5.781, 11.499, 4.092], [5.765, 0.433, 1.485], [10.612, 2.098, 5.248], [6.444, 3.583, 6.847], [0.104, 12.716, 3.644], [12.254, 0.006, 7.292], [8.656, 3.987, 12.842], [1.129, 8.988, 11.863], [11.656, 0.027, 10.661], [11.529, 5.575, 4.631], [3.158, 6.712, 0.623], [9.392, 0.593, 0.46], [8.473, 1.655, 10.041], [12.297, 3.526, 7.841], [9.559, 11.84, 4.924], [5.46, 3.954, 1.029], [1.638, 8.263, 7.938], [2.554, 10.832, 5.66], [1.293, 5.718, 10.572], [1.369, 9.641, 2.057], [7.344, 6.593, 1.377], [12.253, 9.218, 4.85], [1.318, 12.534, 12.638]], "Se": [[8.547, 8.246, 4.229], [2.084, 6.874, 4.615], [2.969, 1.353, 7.613], [4.572, 7.704, 10.528], [4.682, 2.503, 4.48], [7.446, 9.676, 10.535], [11.66, 3.548, 11.184], [4.822, 8.133, 3.452], [4.62, 3.337, 10.348], [8.152, 3.748, 3.469], [2.336, 1.928, 1.542], [4.489, 10.377, 0.272], [1.423, 2.883, 4.92], [8.99, 6.005, 6.682], [12.531, 6.845, 1.54], [5.514, 9.195, 7.101], [12.23, 3.077, 2.028], [10.346, 10.409, 1.479], [7.211, 5.495, 9.722], [3.783, 5.559, 7.305]]}}, "structure_relaxed_by_dft": {"cubic_cell_side_angstrom": 13.084, "positions_angstrom": {"As": [[8.255, 11.547, 11.731], [7.205, 8.585, 2.275], [11.046, 9.699, 10.03], [1.48, 6.178, 6.662], [6.886, 0.51, 11.026], [2.686, 3.607, 8.677], [3.683, 1.845, 11.461], [9.886, 11.926, 9.866], [11.056, 1.699, 7.635], [10.998, 5.036, 2.431], [10.982, 12.58, 1.462], [7.177, 2.335, 5.158], [8.513, 4.209, 7.998], [12.222, 11.739, 12.493], [9.392, 6.521, 10.301], [6.403, 5.069, 2.796], [0.89, 4.046, 12.054], [10.474, 5.29, 12.278], [10.72, 6.986, 8.102], [9.137, 8.692, 11.453], [4.196, 12.009, 2.389], [1.347, 3.782, 2.754]], "Ga": [[13.042, 7.317, 3.699], [2.333, 10.925, 11.795], [3.807, 7.821, 8.135], [10.214, 10.001, 3.91], [0.891, 10.516, 4.062], [11.67, 12.842, 5.235], [12.398, 3.588, 5.568], [9.861, 1.891, 11.916]], "Ge": [[4.661, 2.25, 2.209], [3.887, 0.291, 9.513], [3.265, 8.673, 1.511], [4.516, 9.809, 5.014], [2.469, 7.341, 11.484]], "S": [[10.124, 9.14, 8.036], [2.882, 11.397, 9.678], [1.492, 2.19, 10.845], [6.047, 12.897, 9.077], [5.759, 11.335, 3.871], [5.614, 0.365, 1.419], [10.688, 2.016, 5.331], [6.611, 3.777, 6.872], [0.161, 12.57, 3.661], [12.511, 0.03, 7.343], [8.962, 3.864, 12.907], [1.092, 9.037, 11.635], [11.488, 0.159, 10.886], [11.627, 5.54, 4.583], [3.143, 6.718, 0.474], [9.174, 0.504, 0.484], [8.54, 1.671, 10.046], [12.28, 3.642, 7.806], [9.702, 11.799, 5.085], [5.562, 3.901, 1.04], [1.596, 8.084, 7.842], [2.604, 10.692, 5.539], [1.116, 5.765, 10.572], [1.29, 9.432, 2.063], [7.363, 6.526, 1.321], [12.248, 9.124, 4.865], [1.184, 12.448, 13.003]], "Se": [[8.48, 8.284, 4.229], [2.142, 6.749, 4.424], [3.114, 1.474, 7.597], [4.515, 7.655, 10.404], [4.796, 2.485, 4.554], [7.327, 9.732, 10.323], [11.744, 3.627, 11.081], [4.826, 8.019, 3.286], [4.521, 3.734, 10.251], [8.243, 3.643, 3.459], [2.402, 1.908, 1.637], [4.418, 10.42, 0.314], [1.451, 2.858, 4.94], [8.969, 6.181, 6.718], [12.274, 6.844, 1.511], [5.58, 8.906, 6.883], [12.254, 2.99, 1.998], [10.397, 10.236, 1.536], [7.368, 5.473, 9.802], [3.728, 5.364, 7.109]]}}, "run_times": ["a learned potential's quench at 0.5 K/ps in LAMMPS, 4 melts to a run, 4 runs (400 atoms): 6,231 to 7,276 s each on 4 vCPUs (AMD EPYC).", "a learned potential's quench of 6 small cells in LAMMPS (81 atoms): 294 s on 4 vCPUs (AMD EPYC).", "r²SCAN-D3 relaxation, 6 runs (81 to 82 atoms): 102 to 262 s each on 16 vCPUs (AMD EPYC).", "r²SCAN-D3 single point, 6 runs (81 to 82 atoms): 8 to 27 s each on 16 vCPUs (AMD EPYC, Intel Xeon).", "HSE06 single point, 6 runs (81 to 82 atoms): 19 to 78 s each on 16 vCPUs (AMD EPYC, Intel Xeon)."]}